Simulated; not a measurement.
{"formula": "Mg2Rh2In3", "space_group": "C2/m", "property": "orbital make-up of the electronic states", "method": {"name": "r²SCAN, with Löwdin's projections of the states", "program": "our DFT code", "known_error": "In our tests on 61 crystals, our DFT code and VASP agreed within 0.05 eV on a centre and 1 point on a share nine times in ten, but another choice of orbitals often changes a share by 10 to 60% of itself, and typically moves a centre by 0.1 eV, or by 0.3 for an early metal's d and 0.7 for a metal's p."}, "notes": ["Our DFT code projects the states on free atoms' orbitals, made orthogonal by Löwdin's method, and our own script averages over energy, so counts and shares are approximate.", "A shell's centre is the mean energy of the middle 80% of its filled states, over all its element's atoms, and its marks are the means around their 10% and 90% points. Its count includes its share of the bonds, so a formally empty shell has one too.", "Energies are from the Fermi level, and states are counted down to −12 eV, or −17 for In 5s and In 5p. A shell may have gaps between its marks, so its centre is a mean and needn't be a level. Weight in a distant band can pull a mark far out, and the centre too.", "Densities of states are of both spins, and are converged to about 5%, except beside narrow peaks and in dips. Those at the Fermi level are averaged over about 0.1 eV, so beside a steep edge they take in its tail.", "The rest of the states lies in shells that aren't named, such as most elements' outer s, or in no orbital, as between the atoms. Most metals' empty p shells aren't projected on, so their neighbours' counts and shares take in part of that weight.", "These states are calculated without spin–orbit coupling, which would split In 5p."], "values": {"filled_shells": {"Rh 4d": {"electrons_per_atom": 8.7, "centre_eV": -2.13, "lower_mark_eV": -3.6, "upper_mark_eV": -1.0}, "In 5s": {"electrons_per_atom": 1.2, "centre_eV": -5.94, "lower_mark_eV": -8.4, "upper_mark_eV": -1.8}, "In 5p": {"electrons_per_atom": 2.3, "centre_eV": -3.17, "lower_mark_eV": -6.7, "upper_mark_eV": -0.6}}, "states_at_the_fermi_level_per_eV_per_atom": 0.36, "mean_states_per_eV_per_atom_in_ranges_from_the_fermi_level": {"−1.5 to 0 eV": 0.55, "−0.3 to 0 eV": 0.42, "0 to 0.3 eV": 0.33, "0 to 1.5 eV": 0.32}, "shares_at_the_fermi_level_percent": {"In 5p": 43, "Rh 4d": 34, "In 5s": 7, "the rest": 16}, "states_at_the_fermi_level_per_eV_per_atom_of_its_element": {"Rh 4d": 0.42, "In 5s": 0.059, "In 5p": 0.36}}, "structure": {"cell": {"a": 9.698, "b": 4.126, "c": 7.229, "beta": 108.28}, "sites": [["Mg", "4i", 0.3448, 0, 0.1856], ["Rh", "4i", 0.3571, 0, 0.8035], ["In", "2a", 0, 0, 0], ["In", "4i", 0.1342, 0, 0.4539]], "relaxed_in": "r²SCAN", "starting_structure": "a guess, made by putting other elements into another crystal's structure, and relaxing or resizing it with learned potentials"}, "ground_state": {"method": "r²SCAN", "program": "our DFT code", "energy_above_hull_meV_per_atom": 44, "magnetic_order": "none"}, "notes_on_the_results": {"notes": ["Within 1.5 eV of the Fermi level the density of states, per eV and atom and averaged over about 0.1 eV, is highest (0.91) at the lower end of that range. Within 1.5 eV of the Fermi level it is lowest (0.26) at +0.55 eV."]}, "run_times": {"this_property": ["Our DFT code, r²SCAN single point with density of states (7 atoms, 500 k-points, 2,890-point k-mesh for the density of states): 27 s on 16 vCPUs (AMD EPYC)."]}}